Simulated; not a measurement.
{"material": "F-43m BeTe(110) on Fm-3m CrN(100)", "family": "junctions of semiconductors and insulators", "design": {"substrate": "CrN", "film": "BeTe", "fit": 1}, "method": "One abrupt interface between two stoichiometric slabs in vacuum, at 0 K, with the film strained to the substrate. Indices are on the axes of each space group's standard setting. Each crystal was relaxed beforehand in r²SCAN+rVV10 in VASP. The learned potential PET-MAD ranked its faces and endings, and with D3 chose the arrangement, and but for magnetic metals and some other magnets set the film's thinning and inner displacements and each slab's far face, which DFT holds as they are. r²SCAN+rVV10 in our DFT code (PAW, 480 eV, dipole correction) relaxed up to 6 Å on each side of the interface, and the same atoms of each slab alone, for up to three pairs of endings. The values are those of the pair with the highest work of separation less the cost of its two cuts, which is the potential's less what the bare slabs gain in DFT. Band edges are those of the unstrained bulk crystals in HSE06, plus any spin–orbit shift from r²SCAN in VASP, lined up by the atoms' potentials in each slab's middle, and followed to the interface along any field there.", "check_against_measurements": {"summary": "The valence offsets were compared with published measurements on 103 pairs, whatever face was measured, and the conduction offsets on 40, many of them derived from measured gaps. They were 0.91 and 0.93 eV off (root mean square). Half of the valence offsets were within 0.38 eV, but 19 missed by over 1 eV, and the worst by 3.9 eV. Sorted afterwards, those with a face that is said to be made neutral by a partly filled plane, or with a warning of a field, did no better than predicting no change, and those with a gap of over 6 eV were about 1.2 eV off. The work and the dipole are unchecked. About a fifth of the library was added after this comparison: most of its magnets, ordered alloys and semimetals, every crystal of over 24 atoms, and those with Pr, Nd or a noble gas.", "properties": {"valence offset": {"bar": "missed, with a mean error in a change of 0.92 eV, against a bar of 0.35 and 1.76 for predicting no change", "least_change_taken_as_resolved": "0.95 eV"}, "conduction offset": {"bar": "missed, with a mean error in a change of 0.70 eV, against a bar of 0.35 and 1.42 for predicting no change", "least_change_taken_as_resolved": "0.95 eV"}}}, "known_limit": "Our DFT code often warns that a k-mesh, which is shifted off Γ, lacks the crystal's symmetry. For 107 bulk crystals with that warning, the HSE06 gaps were within 0.1 eV of VASP's. Its effect on the slabs is untested.", "warnings": ["Real CrN has another antiferromagnetic order than this one.", "HSE06 can miss a magnet's gap by over 1 eV. It makes those of iron(III)'s and chromium(III)'s oxides too wide, and those of manganese(II)'s compounds too narrow.", "Nothing tests how far the two crystals would react in time, or whether this interface could be grown. Other faces, endings or oxygen contents can give very different values."], "substrate": {"formula": "CrN", "space_group": "Fm-3m", "lattice_lengths_A": [4.15, 4.15, 4.15], "face": "(100)", "cells_in_the_ending": 1, "outer_planes_before_relaxing": "Cr₂N₂, Cr₂N₂ at 2.1 Å", "on_the_relaxed_bare_face": "each element's outermost atom lies at a depth of 0.0 Å for N and 0.1 Å for Cr", "space_group_note": "The group is that without the spins. The cell was relaxed in a magnetic order of lower symmetry.", "hse06_gap_eV": 1.62, "r2scan_rvv10_gap_without_spin_orbit_coupling_eV": 0.29, "spin_orbit_coupling_included": false, "bare_ionisation_energy_eV": 4.92, "bare_electron_affinity_eV": 3.3}, "film": {"formula": "BeTe", "space_group": "F-43m", "lattice_lengths_A": [5.645, 5.645, 5.645], "face": "(110)", "cells_in_the_ending": 1, "outer_planes_before_relaxing": "BeTe, BeTe at 2.0 Å", "on_the_relaxed_bare_face": "each element's outermost atom lies at a depth of 0.0 Å for Te and 0.6 Å for Be", "note": "The lattice lengths are the unstrained crystal's, and the bare levels the strained film's.", "hse06_gap_eV": 2.38, "r2scan_rvv10_gap_without_spin_orbit_coupling_eV": 2.3, "spin_orbit_coupling_included": true, "bare_ionisation_energy_eV": 5.46, "bare_electron_affinity_eV": 3.07}, "fit": "3 cells of BeTe(110) on 4 of CrN(100), with [001] along [01-1], in 68.8 Å² and 236 atoms; the film is strained by +2.1% and −0.3% in the plane and −0.5% along its normal", "values": {"valence_offset_eV": -0.76, "conduction_offset_eV": 0.01, "work_of_separation_J_per_m2": 0.41, "shortest_distance_across_A": 3.07, "interface_dipole_eV": -0.22, "alignment": "between types I and II, as the two conduction edges are nearly level"}, "standard_errors": {}, "definitions": {"valence_offset_eV": "The film's valence edge less the substrate's.", "conduction_offset_eV": "The film's conduction edge less the substrate's.", "work_of_separation_J_per_m2": "The energy to part the interface into two relaxed slabs, with the film still strained.", "shortest_distance_across_A": "The shortest distance between an atom of the substrate and one of the film.", "interface_dipole_eV": "How far joining raises the film's levels against the substrate's, from where a common vacuum level puts them."}, "search": ["the learned potential PET-MAD, with D3's dispersion, relaxed 32 placings, and has a work of separation of 0.40 J/m² for this one", "CrN ends, before relaxing and in one cell of its face, in Cr₂N₂, Cr₂N₂ at 2.1 Å", "BeTe ends, before relaxing and in one cell of its face, in BeTe, BeTe at 2.0 Å", "the potential has no spin, and was given Al in place of Cr", "in the search, magnetic CrN kept its bulk's structure throughout"], "other_endings": [], "bonding": "shortest distance across 3.07 Å (Te–Cr, the film's atom first); contacts within 1.17 times their covalent radii and 0.7 Å of both atoms' shortest: Te–Cr 1.5 per nm² at 3.07 Å", "magnetism": ["bulk CrN is antiferromagnetic, with 2.8 µB on Cr, which came lowest from 3 collinear starts in VASP's r²SCAN before it was relaxed, by 23 meV for each magnetic atom; longer and non-collinear orders weren't tried, and the real crystal's may differ", "in our DFT code's spheres, which differ from VASP's, its magnetic atoms nearest the interface have 2.3 to 2.4 µB on Cr, against 2.3 µB on Cr at the bare face; inside the slab they have 2.3 to 2.4 µB on Cr", "CrN's cells are counted as magnetic ones, and its slab's moments needn't cancel", "with spins started as in the bulk, the joined cell has 0.0 µB, and its parts 0.0"], "moments_of_the_structures_atoms_bohr_magnetons": [2.42, -0.0, -2.42, 0.0, 2.35, 0.04, -2.35, -0.04, 2.37, -0.0, -2.37, 0.0, 2.36, -0.0, -2.36, 0.0, 2.36, 0.0, -2.37, -0.0, 2.36, 0.0, -2.36, 0.0, 2.37, 0.0, -2.37, -0.0, 2.34, 0.0, -2.34, -0.0, 2.35, -0.0, -2.36, 0.0, 2.29, -0.03, -2.3, 0.03, 2.3, -0.01, -2.29, 0.01, 2.42, -0.0, -2.42, 0.0, 2.35, 0.04, -2.35, -0.04, 2.37, -0.0, -2.37, 0.0, 2.36, -0.0, -2.36, 0.0, 2.36, 0.0, -2.37, -0.0, 2.36, 0.0, -2.36, 0.0, 2.37, 0.0, -2.37, 0.0, 2.35, 0.0, -2.36, 0.0, 2.36, -0.0, -2.37, 0.0, 2.31, -0.03, -2.32, 0.03, 2.34, -0.0, -2.3, 0.01, 2.42, -0.0, -2.42, 0.0, 2.35, 0.04, -2.35, -0.04, 2.37, -0.0, -2.37, 0.0, 2.36, -0.0, -2.36, 0.0, 2.36, 0.0, -2.37, -0.0, 2.36, 0.0, -2.36, 0.0, 2.37, 0.0, -2.37, 0.0, 2.35, 0.0, -2.36, -0.0, 2.35, -0.0, -2.36, 0.0, 2.31, -0.03, -2.32, 0.03, 2.36, -0.0, -2.31, 0.01, 2.42, -0.0, -2.42, 0.0, 2.35, 0.04, -2.35, -0.04, 2.37, -0.0, -2.37, 0.0, 2.36, -0.0, -2.36, 0.0, 2.36, 0.0, -2.37, -0.0, 2.36, 0.0, -2.36, 0.0, 2.36, 0.0, -2.37, -0.0, 2.34, 0.0, -2.34, -0.0, 2.34, -0.0, -2.35, 0.0, 2.29, -0.03, -2.3, 0.04, 2.33, -0.01, -2.3, 0.01, -0.0, -0.0, 0.0, -0.0, -0.0, -0.0, -0.0, -0.0, -0.0, -0.0, 0.0, -0.0, -0.0, -0.0, -0.0, -0.0, -0.0, -0.0, -0.0, -0.0, -0.0, 0.0, -0.0, -0.0, -0.0, 0.0, -0.0, -0.0, -0.0, -0.0, -0.0, -0.0, -0.0, -0.0, 0.0, -0.0, -0.0, -0.0, -0.0, -0.0, -0.0, -0.0, 0.0, -0.0, -0.0, -0.0, 0.0, -0.0, -0.0, -0.0, 0.0, -0.0, -0.0, -0.0, -0.0, -0.0, -0.0, -0.0, -0.0, -0.0], "structure": {"cell_A": [[0.0, 5.765, 0.0], [-11.941, 0.0, 0.0], [0.0, 0.0, 56.0]], "symbols": "Cr N Cr N Cr N Cr N Cr N Cr N Cr N Cr N Cr N Cr N Cr N Cr N Cr N Cr N Cr N Cr N Cr N Cr N Cr N Cr N Cr N Cr N Cr N Cr N Cr N Cr N Cr N Cr N Cr N Cr N Cr N Cr N Cr N Cr N Cr N Cr N Cr N Cr N Cr N Cr N Cr N Cr N Cr N Cr N Cr N Cr N Cr N Cr N Cr N Cr N Cr N Cr N Cr N Cr N Cr N Cr N Cr N Cr N Cr N Cr N Cr N Cr N Cr N Cr N Cr N Cr N Cr N Cr N Cr N Cr N Cr N Cr N Cr N Cr N Cr N Cr N Cr N Cr N Cr N Cr N Cr N Cr N Cr N Cr N Cr N Cr N Cr N Cr N Be Te Be Te Be Te Be Te Be Te Be Te Be Te Be Te Be Te Be Te Be Te Be Te Be Te Be Te Be Te Be Te Be Te Be Te Be Te Be Te Be Te Be Te Be Te Be Te Be Te Be Te Be Te Be Te Be Te Be Te", "substrate_atoms": 176, "positions_from_the_learned_potential_A": [[-5.97, 1.84, 7.04], [-7.46, 3.28, 7.04], [-5.97, 4.72, 7.04], [-7.46, 0.4, 7.04], [-7.46, 3.38, 9.11], [-5.97, 4.83, 9.11], [-7.46, 0.5, 9.11], [-5.97, 1.94, 9.11], [-5.97, 4.93, 11.18], [-7.46, 0.61, 11.18], [-5.97, 2.05, 11.18], [-7.46, 3.49, 11.18], [-7.46, 0.71, 13.25], [-5.97, 2.15, 13.25], [-7.46, 3.59, 13.25], [-5.97, 5.03, 13.25], [-5.97, 2.26, 15.33], [-7.46, 3.7, 15.33], [-5.97, 5.14, 15.33], [-7.46, 0.82, 15.33], [-7.46, 3.8, 17.4], [-5.97, 5.24, 17.4], [-7.46, 0.92, 17.4], [-5.97, 2.36, 17.4], [-5.97, 5.35, 19.47], [-7.46, 1.02, 19.47], [-5.97, 2.47, 19.47], [-7.46, 3.91, 19.47], [-7.46, 1.13, 21.54], [-5.97, 2.57, 21.54], [-7.46, 4.01, 21.54], [-5.97, 5.45, 21.54], [-5.97, 2.67, 23.62], [-7.46, 4.12, 23.62], [-5.97, 5.56, 23.62], [-7.46, 1.23, 23.62], [-7.46, 4.22, 25.69], [-5.97, 5.66, 25.69], [-7.46, 1.34, 25.69], [-5.97, 2.78, 25.69], [-8.96, -0.0, 27.76], [-7.46, 1.44, 27.76], [-8.96, 2.88, 27.76], [-7.46, 4.32, 27.76], [-2.99, 1.84, 7.04], [-4.48, 3.28, 7.04], [-2.99, 4.72, 7.04], [-4.48, 0.4, 7.04], [-4.48, 3.38, 9.11], [-2.99, 4.83, 9.11], [-4.48, 0.5, 9.11], [-2.99, 1.94, 9.11], [-2.99, 4.93, 11.18], [-4.48, 0.61, 11.18], [-2.99, 2.05, 11.18], [-4.48, 3.49, 11.18], [-4.48, 0.71, 13.25], [-2.99, 2.15, 13.25], [-4.48, 3.59, 13.25], [-2.99, 5.03, 13.25], [-2.99, 2.26, 15.33], [-4.48, 3.7, 15.33], [-2.99, 5.14, 15.33], [-4.48, 0.82, 15.33], [-4.48, 3.8, 17.4], [-2.99, 5.24, 17.4], [-4.48, 0.92, 17.4], [-2.99, 2.36, 17.4], [-2.99, 5.35, 19.47], [-4.48, 1.02, 19.47], [-2.99, 2.47, 19.47], [-4.48, 3.91, 19.47], [-4.48, 1.13, 21.54], [-2.99, 2.57, 21.54], [-4.48, 4.01, 21.54], [-2.99, 5.45, 21.54], [-2.99, 2.67, 23.62], [-4.48, 4.12, 23.62], [-2.99, 5.56, 23.62], [-4.48, 1.23, 23.62], [-4.48, 4.22, 25.69], [-2.99, 5.66, 25.69], [-4.48, 1.34, 25.69], [-2.99, 2.78, 25.69], [-5.97, -0.0, 27.76], [-4.48, 1.44, 27.76], [-5.97, 2.88, 27.76], [-4.48, 4.32, 27.76], [-0.0, 1.84, 7.04], [-1.49, 3.28, 7.04], [-0.0, 4.72, 7.04], [-1.49, 0.4, 7.04], [-1.49, 3.38, 9.11], [-0.0, 4.83, 9.11], [-1.49, 0.5, 9.11], [-0.0, 1.94, 9.11], [-0.0, 4.93, 11.18], [-1.49, 0.61, 11.18], [-0.0, 2.05, 11.18], [-1.49, 3.49, 11.18], [-1.49, 0.71, 13.25], [-0.0, 2.15, 13.25], [-1.49, 3.59, 13.25], [-0.0, 5.03, 13.25], [-0.0, 2.26, 15.33], [-1.49, 3.7, 15.33], [-0.0, 5.14, 15.33], [-1.49, 0.82, 15.33], [-1.49, 3.8, 17.4], [-0.0, 5.24, 17.4], [-1.49, 0.92, 17.4], [-0.0, 2.36, 17.4], [-0.0, 5.35, 19.47], [-1.49, 1.02, 19.47], [-0.0, 2.47, 19.47], [-1.49, 3.91, 19.47], [-1.49, 1.13, 21.54], [-0.0, 2.57, 21.54], [-1.49, 4.01, 21.54], [-0.0, 5.45, 21.54], [-0.0, 2.67, 23.62], [-1.49, 4.12, 23.62], [-0.0, 5.56, 23.62], [-1.49, 1.23, 23.62], [-1.49, 4.22, 25.69], [0.0, 5.66, 25.69], [-1.49, 1.34, 25.69], [-0.0, 2.78, 25.69], [-2.99, -0.0, 27.76], [-1.49, 1.44, 27.76], [-2.99, 2.88, 27.76], [-1.49, 4.32, 27.76], [-8.96, 1.84, 7.04], [-10.45, 3.28, 7.04], [-8.96, 4.72, 7.04], [-10.45, 0.4, 7.04], [-10.45, 3.38, 9.11], [-8.96, 4.83, 9.11], [-10.45, 0.5, 9.11], [-8.96, 1.94, 9.11], [-8.96, 4.93, 11.18], [-10.45, 0.61, 11.18], [-8.96, 2.05, 11.18], [-10.45, 3.49, 11.18], [-10.45, 0.71, 13.25], [-8.96, 2.15, 13.25], [-10.45, 3.59, 13.25], [-8.96, 5.03, 13.25], [-8.96, 2.26, 15.33], [-10.45, 3.7, 15.33], [-8.96, 5.14, 15.33], [-10.45, 0.82, 15.33], [-10.45, 3.8, 17.4], [-8.96, 5.24, 17.4], [-10.45, 0.92, 17.4], [-8.96, 2.36, 17.4], [-8.96, 5.35, 19.47], [-10.45, 1.02, 19.47], [-8.96, 2.47, 19.47], [-10.45, 3.91, 19.47], [-10.45, 1.13, 21.54], [-8.96, 2.57, 21.54], [-10.45, 4.01, 21.54], [-8.96, 5.45, 21.54], [-8.96, 2.67, 23.62], [-10.45, 4.12, 23.62], [-8.96, 5.56, 23.62], [-10.45, 1.23, 23.62], [-10.45, 4.22, 25.69], [-8.96, 5.66, 25.69], [-10.45, 1.34, 25.69], [-8.96, 2.78, 25.69], [0.0, 0.0, 27.76], [-10.45, 1.44, 27.76], [-11.94, 2.88, 27.76], [-10.45, 4.32, 27.76], [-6.94, 1.56, 48.33], [-4.95, 2.69, 48.96], [-4.95, 4.02, 46.91], [-6.94, 5.47, 46.84], [-6.94, 1.16, 44.86], [-4.95, 2.6, 44.88], [-4.95, 4.03, 42.9], [-6.94, 5.48, 42.9], [-6.94, 1.15, 40.92], [-4.95, 2.59, 40.92], [-4.95, 4.03, 38.93], [-6.94, 5.48, 38.93], [-6.94, 1.15, 36.95], [-4.95, 2.59, 36.95], [-4.95, 4.04, 34.99], [-6.94, 5.48, 34.97], [-6.93, 1.14, 32.97], [-4.95, 2.57, 33.0], [-4.94, 4.38, 31.5], [-6.92, 5.55, 30.94], [-10.92, 1.56, 48.33], [-8.93, 2.69, 48.96], [-8.93, 4.02, 46.91], [-10.92, 5.47, 46.84], [-10.92, 1.16, 44.86], [-8.93, 2.6, 44.88], [-8.93, 4.03, 42.9], [-10.92, 5.48, 42.9], [-10.92, 1.15, 40.92], [-8.93, 2.59, 40.92], [-8.93, 4.03, 38.93], [-10.92, 5.48, 38.93], [-10.92, 1.15, 36.95], [-8.93, 2.59, 36.95], [-8.93, 4.04, 34.99], [-10.92, 5.48, 34.97], [-10.93, 1.15, 32.97], [-8.93, 2.58, 32.99], [-8.94, 4.42, 31.5], [-10.95, 5.56, 30.94], [-2.96, 1.56, 48.33], [-0.97, 2.69, 48.96], [-0.97, 4.02, 46.91], [-2.96, 5.47, 46.84], [-2.96, 1.16, 44.86], [-0.97, 2.6, 44.88], [-0.97, 4.03, 42.9], [-2.96, 5.48, 42.9], [-2.96, 1.15, 40.92], [-0.97, 2.59, 40.92], [-0.97, 4.03, 38.93], [-2.96, 5.48, 38.93], [-2.96, 1.15, 36.95], [-0.97, 2.59, 36.95], [-0.98, 4.04, 34.99], [-2.96, 5.48, 34.96], [-2.96, 1.14, 32.95], [-0.98, 2.57, 33.01], [-0.99, 4.39, 31.51], [-2.97, 5.53, 30.91]], "relaxed_positions_A": [[-5.97, 1.84, 7.04], [-7.46, 3.28, 7.04], [-5.97, 4.72, 7.04], [-7.46, 0.4, 7.04], [-7.46, 3.38, 9.11], [-5.97, 4.83, 9.11], [-7.46, 0.5, 9.11], [-5.97, 1.94, 9.11], [-5.97, 4.93, 11.18], [-7.46, 0.61, 11.18], [-5.97, 2.05, 11.18], [-7.46, 3.49, 11.18], [-7.46, 0.71, 13.25], [-5.97, 2.15, 13.25], [-7.46, 3.59, 13.25], [-5.97, 5.03, 13.25], [-5.97, 2.26, 15.33], [-7.46, 3.7, 15.33], [-5.97, 5.14, 15.33], [-7.46, 0.82, 15.33], [-7.46, 3.8, 17.4], [-5.97, 5.24, 17.4], [-7.46, 0.92, 17.4], [-5.97, 2.36, 17.4], [-5.97, 5.35, 19.47], [-7.46, 1.02, 19.47], [-5.97, 2.47, 19.47], [-7.46, 3.91, 19.47], [-7.46, 1.13, 21.54], [-5.97, 2.57, 21.54], [-7.46, 4.01, 21.54], [-5.97, 5.45, 21.54], [-5.97, 2.67, 23.6], [-7.46, 4.12, 23.59], [-5.97, 5.55, 23.61], [-7.46, 1.23, 23.59], [-7.46, 4.23, 25.68], [-5.97, 5.65, 25.71], [-7.46, 1.35, 25.67], [-5.97, 2.76, 25.7], [-8.96, 0.02, 27.66], [-7.47, 1.45, 27.71], [-8.96, 2.89, 27.66], [-7.47, 4.32, 27.71], [-2.99, 1.84, 7.04], [-4.48, 3.28, 7.04], [-2.99, 4.72, 7.04], [-4.48, 0.4, 7.04], [-4.48, 3.38, 9.11], [-2.99, 4.83, 9.11], [-4.48, 0.5, 9.11], [-2.99, 1.94, 9.11], [-2.99, 4.93, 11.18], [-4.48, 0.61, 11.18], [-2.99, 2.05, 11.18], [-4.48, 3.49, 11.18], [-4.48, 0.71, 13.25], [-2.99, 2.15, 13.25], [-4.48, 3.59, 13.25], [-2.99, 5.03, 13.25], [-2.99, 2.26, 15.33], [-4.48, 3.7, 15.33], [-2.99, 5.14, 15.33], [-4.48, 0.82, 15.33], [-4.48, 3.8, 17.4], [-2.99, 5.24, 17.4], [-4.48, 0.92, 17.4], [-2.99, 2.36, 17.4], [-2.99, 5.35, 19.47], [-4.48, 1.02, 19.47], [-2.99, 2.47, 19.47], [-4.48, 3.91, 19.47], [-4.48, 1.13, 21.54], [-2.99, 2.57, 21.54], [-4.48, 4.01, 21.54], [-2.99, 5.45, 21.54], [-2.99, 2.67, 23.6], [-4.48, 4.11, 23.6], [-2.99, 5.55, 23.61], [-4.48, 1.23, 23.6], [-4.48, 4.24, 25.7], [-2.99, 5.65, 25.72], [-4.48, 1.35, 25.7], [-2.99, 2.76, 25.72], [-5.99, 0.02, 27.72], [-4.49, 1.45, 27.74], [-5.97, 2.89, 27.68], [-4.49, 4.32, 27.75], [0.0, 1.84, 7.04], [-1.49, 3.28, 7.04], [0.0, 4.72, 7.04], [-1.49, 0.4, 7.04], [-1.49, 3.38, 9.11], [0.0, 4.83, 9.11], [-1.49, 0.5, 9.11], [0.0, 1.94, 9.11], [0.0, 4.93, 11.18], [-1.49, 0.61, 11.18], [0.0, 2.05, 11.18], [-1.49, 3.49, 11.18], [-1.49, 0.71, 13.25], [0.0, 2.15, 13.25], [-1.49, 3.59, 13.25], [0.0, 5.03, 13.25], [0.0, 2.26, 15.33], [-1.49, 3.7, 15.33], [0.0, 5.14, 15.33], [-1.49, 0.82, 15.33], [-1.49, 3.8, 17.4], [0.0, 5.24, 17.4], [-1.49, 0.92, 17.4], [0.0, 2.36, 17.4], [0.0, 5.35, 19.47], [-1.49, 1.02, 19.47], [0.0, 2.47, 19.47], [-1.49, 3.91, 19.47], [-1.49, 1.13, 21.54], [0.0, 2.57, 21.54], [-1.49, 4.01, 21.54], [0.0, 5.45, 21.54], [-0.0, 2.67, 23.6], [-1.49, 4.11, 23.6], [-0.0, 5.55, 23.61], [-1.49, 1.23, 23.6], [-1.49, 4.24, 25.7], [-0.0, 5.65, 25.71], [-1.5, 1.35, 25.7], [-0.0, 2.76, 25.7], [-2.99, 0.02, 27.76], [-1.49, 1.45, 27.74], [-2.99, 2.9, 27.69], [-1.48, 4.32, 27.75], [-8.96, 1.84, 7.04], [-10.45, 3.28, 7.04], [-8.96, 4.72, 7.04], [-10.45, 0.4, 7.04], [-10.45, 3.38, 9.11], [-8.96, 4.83, 9.11], [-10.45, 0.5, 9.11], [-8.96, 1.94, 9.11], [-8.96, 4.93, 11.18], [-10.45, 0.61, 11.18], [-8.96, 2.05, 11.18], [-10.45, 3.49, 11.18], [-10.45, 0.71, 13.25], [-8.96, 2.15, 13.25], [-10.45, 3.59, 13.25], [-8.96, 5.03, 13.25], [-8.96, 2.26, 15.33], [-10.45, 3.7, 15.33], [-8.96, 5.14, 15.33], [-10.45, 0.82, 15.33], [-10.45, 3.8, 17.4], [-8.96, 5.24, 17.4], [-10.45, 0.92, 17.4], [-8.96, 2.36, 17.4], [-8.96, 5.35, 19.47], [-10.45, 1.02, 19.47], [-8.96, 2.47, 19.47], [-10.45, 3.91, 19.47], [-10.45, 1.13, 21.54], [-8.96, 2.57, 21.54], [-10.45, 4.01, 21.54], [-8.96, 5.45, 21.54], [-8.96, 2.67, 23.59], [-10.45, 4.12, 23.59], [-8.96, 5.55, 23.6], [-10.45, 1.23, 23.59], [-10.45, 4.23, 25.68], [-8.96, 5.65, 25.69], [-10.45, 1.35, 25.67], [-8.96, 2.76, 25.69], [0.02, 0.02, 27.71], [-10.44, 1.45, 27.7], [-11.94, 2.89, 27.67], [-10.44, 4.32, 27.7], [-6.94, 1.56, 48.27], [-4.95, 2.69, 48.9], [-4.95, 4.02, 46.85], [-6.94, 5.46, 46.78], [-6.94, 1.16, 44.8], [-4.95, 2.6, 44.82], [-4.95, 4.03, 42.84], [-6.94, 5.47, 42.84], [-6.94, 1.15, 40.86], [-4.95, 2.59, 40.86], [-4.95, 4.03, 38.87], [-6.94, 5.47, 38.87], [-6.94, 1.15, 36.88], [-4.95, 2.59, 36.88], [-4.95, 4.04, 34.92], [-6.94, 5.48, 34.9], [-6.93, 1.14, 32.88], [-4.95, 2.57, 32.93], [-4.94, 4.36, 31.37], [-6.91, 5.55, 30.84], [-10.92, 1.56, 48.27], [-8.93, 2.69, 48.9], [-8.93, 4.02, 46.85], [-10.92, 5.46, 46.78], [-10.92, 1.16, 44.8], [-8.93, 2.6, 44.82], [-8.93, 4.03, 42.84], [-10.92, 5.47, 42.84], [-10.92, 1.15, 40.86], [-8.93, 2.59, 40.86], [-8.93, 4.03, 38.87], [-10.92, 5.47, 38.87], [-10.92, 1.15, 36.88], [-8.93, 2.59, 36.88], [-8.93, 4.04, 34.91], [-10.92, 5.48, 34.9], [-10.93, 1.14, 32.88], [-8.93, 2.58, 32.91], [-8.93, 4.39, 31.35], [-10.95, 5.56, 30.84], [-2.96, 1.56, 48.27], [-0.97, 2.69, 48.9], [-0.97, 4.02, 46.85], [-2.96, 5.46, 46.78], [-2.96, 1.16, 44.8], [-0.97, 2.6, 44.82], [-0.97, 4.03, 42.84], [-2.96, 5.47, 42.84], [-2.96, 1.15, 40.86], [-0.97, 2.59, 40.86], [-0.97, 4.03, 38.87], [-2.96, 5.47, 38.87], [-2.96, 1.15, 36.88], [-0.97, 2.59, 36.88], [-0.97, 4.04, 34.92], [-2.96, 5.48, 34.89], [-2.96, 1.14, 32.87], [-0.98, 2.57, 32.93], [-0.98, 4.36, 31.37], [-2.96, 5.53, 30.81]], "largest_force_eV_per_A": 0.076}, "run_times": ["structure search with the learned potential PET-MAD and D3 (236 atoms): 333 s on 16 vCPUs (AMD EPYC).", "r²SCAN+rVV10 potentials and edges of a bulk crystal in our DFT code, 2 runs (2 to 4 atoms): 4 to 5 s each on 16 vCPUs (AMD EPYC).", "HSE06 band edges of a bulk crystal in our DFT code, 2 runs (2 to 4 atoms): 6 to 26 s each on 16 vCPUs (Intel Xeon).", "r²SCAN+rVV10 relaxation of a slab in our DFT code (236 atoms): 2,422 s on 60 vCPUs (Intel Xeon).", "r²SCAN+rVV10 single point of a slab in our DFT code (236 atoms): 484 s on 60 vCPUs (Intel Xeon).", "r²SCAN+rVV10 relaxation of a slab in our DFT code, 2 runs (60 to 176 atoms): 40 to 876 s each on 16 vCPUs (AMD EPYC, Intel Xeon).", "r²SCAN+rVV10 single point of a slab in our DFT code, 2 runs (60 to 176 atoms): 47 to 182 s each on 16 vCPUs (Intel Xeon)."]}